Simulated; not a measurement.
{"property": "ideal biaxial strength", "host": "LiNbO3", "host_structure": "LiNbO3-type", "load": "biaxial tension in (1 1 -2 0)", "series": ["Ideal strengths of LiNbO3-type LiNbO3", "The ideal strength of LiNbO3-type crystals in biaxial tension in (1 1 -2 0)"], "definition": "The crystal is stretched equally along x and y, in (1 1 -2 0), as in a strained film. It is free along the normal, and its atoms relax. The stress is the mean of xx and yy. The x axis is along [1 -1 0 0]. The ideal strength is the first peak of the true stress against the engineering strain, along a path that keeps the cell's periodicity and the symmetry that the load leaves. It is an upper bound for a crystal with no defects, and real ones usually fail far below it.", "method": "r²SCAN, PBEsol and RPBE each relaxed the crystal and followed its own path, in VASP 6.6.1 (a patched build), in a cell of 10 atoms with 200 k-points and Gaussian smearing of 0.07 eV. All values are from plane waves to 600 eV and the PAW datasets Li_sv_GW, Nb_sv_GW and O_GW_new. Stresses were corrected for the basis's Pulay stress. An optimiser of ours relaxed whatever the load's symmetry leaves free, until what was left should change the stress by about 1% or 0.02 GPa, though a point, even the peak, can be some 6% high where the crystal is about to give way. The highest point was then nudged, within that symmetry, and relaxed again more tightly. A fall of under 2% or 0.03 GPa isn't counted as a peak. The peak is the highest calculated point, so its strain can be off by half a step, and its stress can be about 2% low. HSE06 is a single point at r²SCAN's peak, on 27 k-points. Its stress is the slope of its energy along that path, with r²SCAN's change to the finer mesh added, so it only estimates its own peak. The runs had no spin. r²SCAN's path was tested near its highest stress, and further back if it was unstable there. The test took the phonons by finite displacements (Phonopy), at the 2 wavevectors of a supercell of 20 atoms with 32 k-points, and long waves in every direction from the elastic constants under that stress. It misses instabilities at other wavevectors, and any that has healed by that strain. Wavevectors are in the conventional cell's reciprocal vectors. Gaps are those on the k-mesh. There is no spin–orbit coupling, zero-point motion or temperature.", "known_errors": "Values of this sort haven't been checked against measurements. In a sample of cases, a finer k-mesh with less smearing moved most peaks by under 1%, but several metals' by up to 7%. Where a curve pauses, the mesh can also decide whether that pause counts as the first peak, and so change the value severalfold. Single points in a second code, our DFT code, on the same structures gave most peak stresses within 2%, and all over 1 GPa within 6%. Where PBEsol's peak was estimated in the same way as HSE06's, as a test, it missed that functional's own by 1% at the median, but by over 10% in a few cases.", "doubts": ["Some of these results are doubtful; see the notes after them."], "peak_stress_GPa": {"r2SCAN": 13.5, "PBEsol": 13.2, "RPBE": 8.51, "HSE06": 13.0}, "agreement": "The methods span 4.99 GPa, or 41% of their mean size.", "strain_at_the_peak_percent": {"r2SCAN": 13.3, "PBEsol": 14.0, "RPBE": 11.4}, "how_the_path_ends": {"r2SCAN, PBEsol and RPBE": "The stress passes through a smooth peak."}, "earlier_instability": "In r²SCAN the path becomes unstable at about 6.1% strain and 10.9 GPa, which is 81% of its highest stress, by a long elastic wave that runs along about (-1, -0.1, 0) in x, y and z and moves the atoms along (0.3, 1, 0). Beyond that the crystal would leave this path. It may fail there, or turn into a less symmetric form that carries more, which wasn't followed.", "peak_stress_over_modulus_under_this_load_r2SCAN": 0.053, "unstrained_crystal": {"space_group": "R3c (161)", "conventional_cell_to_which_the_indices_refer": {"r2SCAN": {"a_ang": 5.136, "c_ang": 13.883, "gamma": 120.0}, "PBEsol": {"a_ang": 5.135, "c_ang": 13.827, "gamma": 120.0}, "RPBE": {"a_ang": 5.25, "c_ang": 14.182, "gamma": 120.0}}, "modulus_under_this_load_from_the_elastic_constants_r2SCAN_GPa": 255, "the_same_from_a_parabola_through_the_path's_first_three_points_r2SCAN_GPa": 253, "structure_r2SCAN": {"cell_ang": [[1.483, -4.628, 2.568], [-2.965, -4.628, 0.0], [1.483, -4.628, -2.568]], "atoms_ang": ["Li 0.000 -3.916 0.000", "Li 0.000 -10.857 0.000", "Nb 0.000 0.002 0.000", "Nb 0.000 -6.940 0.000", "O 0.153 -5.503 -1.571", "O 1.284 -5.503 0.918", "O -1.437 -5.503 0.653", "O -1.330 -7.816 -0.997", "O -0.198 -7.816 1.651", "O 1.529 -7.816 -0.653"]}}, "path_r2SCAN": {"columns": ["strain_percent", "stress_GPa", "energy_meV_per_atom", "volume_change_percent", "strain_along_z_percent", "the_Li–O_bond_that_stretches_most_ang", "gap_eV"], "rows": ["0.0 | -0.01 | 0.0 | 0.0 | 0.0 | 2.049 | 4.0", "0.8 | 1.94 | 0.9 | 1.1 | -0.5 | 2.071 | 3.98", "2.0 | 4.62 | 6.0 | 2.8 | -1.2 | 2.104 | 3.92", "4.0 | 8.28 | 23.2 | 5.8 | -2.2 | 2.198 | 3.84", "6.0 | 10.8 | 49.3 | 9.0 | -3.0 | 2.359 | 3.8", "8.0 | 12.2 | 81.0 | 12.4 | -3.7 | 2.581 | 3.68", "10.0 | 12.9 | 115.6 | 15.8 | -4.3 | 2.815 | 3.58", "12.0 | 13.3 | 152.1 | 18.6 | -5.4 | 3.0 | 3.55", "13.3 | 13.5 | 175.8 | 20.4 | -6.2 | 3.101 | 3.57", "14.0 | 13.4 | 189.8 | 21.4 | -6.6 | 3.17 | 3.6", "15.0 | 13.0 | 208.6 | 22.7 | -7.2 | 3.272 | 3.66", "16.0 | 11.0 | 226.0 | 24.2 | -7.7 | 3.449 | 3.82"]}, "tests_of_stability_r2SCAN": {"columns": ["strain_percent", "lowest_phonon", "stiffness_of_the_softest_long_wave_GPa"], "rows": ["4.0 | 3.52 THz at q = (0.5, -0.5, -0.5) | 23.0", "6.0 | 2.93 THz at q = (0.5, -0.5, -0.5) | 1.6", "8.0 | 2.44 THz at Γ | -20.0", "12.0 | 1.11 THz at Γ | -87.2"]}, "path_PBEsol_strain_percent_and_stress_GPa": "0.0 -0.01; 0.8 1.86; 2.0 4.48; 4.0 8.15; 6.0 10.6; 8.0 11.7; 10.0 12.4; 12.0 13.0; 14.0 13.2; 15.0 13.0; 16.0 11.7", "path_RPBE_strain_percent_and_stress_GPa": "0.0 -0.02; 0.8 1.46; 2.0 3.44; 4.0 5.88; 6.0 6.94; 8.0 7.77; 10.0 8.5; 10.4 8.36; 10.7 8.5; 11.4 8.51; 12.0 8.38; 14.0 2.81", "at_the_highest_stress_r2SCAN": {"space_group": "Cc (9)", "stresses_xx_yy_zz_yz_xz_xy_GPa_tension_positive": [9.1, 17.9, 0.03, 0.0, 0.0, 2.29], "bonds_in_the_cell_with_their_lengths_unstrained_and_here_ang": ["2 Li–O: 2.05 to 3.10", "2 Nb–O: 2.13 to 2.68", "2 Li–O: 2.24 to 2.70", "2 Nb–O: 2.13 to 2.33", "2 Nb–O: 2.13 to 2.24", "2 Li–O: 2.05 to 2.11", "2 Li–O: 2.05 to 2.07", "2 more sets", "2 Nb–O: 1.88 to 1.83", "2 Li–O: 2.24 to 2.10", "2 Li–O: 2.24 to 1.99"], "structure": {"cell_ang": [[1.679, -5.241, 2.41], [-3.359, -5.241, 0.0], [1.679, -5.241, -2.41]], "atoms_ang": ["Li -0.355 -4.645 0.034", "Li -0.355 -12.507 -0.034", "Nb 0.154 -0.035 0.061", "Nb 0.154 -7.897 -0.061", "O 0.489 -5.916 -1.247", "O 1.413 -6.417 1.056", "O -1.701 -6.116 0.688", "O -1.191 -8.536 -1.162", "O -0.266 -9.038 1.354", "O 1.658 -8.737 -0.688"]}}, "gaps_there_on_HSE06's_mesh_eV": {"HSE06": 4.6, "r2SCAN": 3.58}, "notes_on_the_results": {"doubts": ["In RPBE the structure changes abruptly, or the stress dips, just past 10.0% strain and 8.5 GPa, so its highest stress may be another form's."]}, "run_times": ["r²SCAN relaxation of the crystal, in VASP (10 atoms): 653 s on 32 vCPUs (AMD EPYC).", "r²SCAN relaxations along the path, in VASP, 4 runs (10 atoms): 869 to 1,920 s each on 32 vCPUs (AMD EPYC, Intel Xeon).", "HSE06 single point at the peak, in VASP (10 atoms): 516 s on 32 vCPUs (AMD EPYC).", "r²SCAN single point at the peak, in VASP (10 atoms): 98 s on 32 vCPUs (AMD EPYC).", "r²SCAN phonons and stiffness of the unstrained crystal, in VASP (20 atoms): 1,820 s on 32 vCPUs (AMD EPYC).", "r²SCAN phonons and stiffness of the strained crystal, in VASP, 4 runs (20 atoms): 3,610 to 4,770 s each on 32 vCPUs (AMD EPYC, Intel Xeon).", "PBEsol relaxation of the crystal, in VASP (10 atoms): 86 s on 32 vCPUs (AMD EPYC).", "PBEsol relaxations along the path, in VASP, 2 runs (10 atoms): 435 to 1,348 s each on 32 vCPUs (AMD EPYC).", "RPBE relaxation of the crystal, in VASP (10 atoms): 157 s on 32 vCPUs (Intel Xeon).", "RPBE relaxations along the path, in VASP, 2 runs (10 atoms): 1,185 to 1,383 s each on 32 vCPUs (AMD EPYC)."]}